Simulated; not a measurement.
{"material": "Pm-3m PbTiO₃(100) on I4₁/amd TiO₂(112)", "family": "junctions of semiconductors and insulators", "design": {"substrate": "TiO2 I4_1/amd", "film": "PbTiO3 Pm-3m", "fit": 1}, "method": "One abrupt interface between two stoichiometric slabs in vacuum, at 0 K, with the film strained to the substrate. Indices are on the axes of each space group's standard setting. Each crystal was relaxed beforehand in r²SCAN+rVV10 in VASP. The learned potential PET-MAD ranked its faces and endings, and with D3 chose the arrangement, and but for magnetic metals and some other magnets set the film's thinning and inner displacements and each slab's far face, which DFT holds as they are. r²SCAN+rVV10 in our DFT code (PAW, 480 eV, dipole correction) relaxed up to 6 Å on each side of the interface, and the same atoms of each slab alone, for up to three pairs of endings. The values are those of the pair with the highest work of separation less the cost of its two cuts, which is the potential's less what the bare slabs gain in DFT. Band edges are those of the unstrained bulk crystals in HSE06, plus any spin–orbit shift from r²SCAN in VASP, lined up by the atoms' potentials in each slab's middle, and followed to the interface along any field there.", "check_against_measurements": {"summary": "The valence offsets were compared with published measurements on 103 pairs, whatever face was measured, and the conduction offsets on 40, many of them derived from measured gaps. They were 0.91 and 0.93 eV off (root mean square). Half of the valence offsets were within 0.38 eV, but 19 missed by over 1 eV, and the worst by 3.9 eV. Sorted afterwards, those with a face that is said to be made neutral by a partly filled plane, or with a warning of a field, did no better than predicting no change, and those with a gap of over 6 eV were about 1.2 eV off. The work and the dipole are unchecked. About a fifth of the library was added after this comparison: most of its magnets, ordered alloys and semimetals, every crystal of over 24 atoms, and those with Pr, Nd or a noble gas.", "properties": {"valence offset": {"bar": "missed, with a mean error in a change of 0.92 eV, against a bar of 0.35 and 1.76 for predicting no change", "least_change_taken_as_resolved": "0.95 eV"}, "conduction offset": {"bar": "missed, with a mean error in a change of 0.70 eV, against a bar of 0.35 and 1.42 for predicting no change", "least_change_taken_as_resolved": "0.95 eV"}}}, "known_limit": "Our DFT code often warns that a k-mesh, which is shifted off Γ, lacks the crystal's symmetry. For 107 bulk crystals with that warning, the HSE06 gaps were within 0.1 eV of VASP's. Its effect on the slabs is untested.", "warnings": ["Nothing tests how far the two crystals would react in time, or whether this interface could be grown. Other faces, endings or oxygen contents can give very different values."], "caution": "Some of these results are doubtful; see the notes after them.", "substrate": {"formula": "TiO2", "space_group": "I4_1/amd", "lattice_lengths_A": [3.785, 3.785, 9.516], "face": "(112)", "cells_in_the_ending": 1, "outer_planes_before_relaxing": "O₂, Ti₂ at 1.0 Å, O₂ at 1.9 Å, O₂ at 2.3 Å", "on_the_relaxed_bare_face": "each element's outermost atom lies at a depth of 0.0 Å for O and 1.0 Å for Ti", "hse06_gap_eV": 3.59, "r2scan_rvv10_gap_without_spin_orbit_coupling_eV": 2.48, "spin_orbit_coupling_included": false, "bare_ionisation_energy_eV": 8.77, "bare_electron_affinity_eV": 5.17}, "film": {"formula": "PbTiO3", "space_group": "Pm-3m", "lattice_lengths_A": [3.93, 3.93, 3.93], "face": "(100)", "cells_in_the_ending": 1, "outer_planes_before_relaxing": "TiO₂, PbO at 2.0 Å", "on_the_relaxed_bare_face": "each element's outermost atom lies at a depth of 0.0 Å for O, 0.2 Å for Ti and 1.9 Å for Pb", "note": "The lattice lengths are the unstrained crystal's, and the bare levels the strained film's.", "hse06_gap_eV": 2.71, "r2scan_rvv10_gap_without_spin_orbit_coupling_eV": 1.91, "spin_orbit_coupling_included": true, "bare_ionisation_energy_eV": 6.48, "bare_electron_affinity_eV": 3.77}, "fit": "2 cells of PbTiO₃(100) on 1 of TiO₂(112), with [01-1] along [1-10], in 29.2 Å² and 98 atoms; the film is strained by −1.8% and −3.7% in the plane and +2.5% along its normal", "values": {"valence_offset_eV": 2.83, "conduction_offset_eV": 1.95, "work_of_separation_J_per_m2": 0.94, "shortest_distance_across_A": 2.12, "interface_dipole_eV": 0.54, "alignment": "staggered (type II), with the lower conduction edge in TiO₂ and the higher valence edge in PbTiO₃"}, "standard_errors": {"valence_offset_eV": 0.2, "conduction_offset_eV": 0.2, "interface_dipole_eV": 0.2}, "definitions": {"valence_offset_eV": "The film's valence edge less the substrate's.", "conduction_offset_eV": "The film's conduction edge less the substrate's.", "work_of_separation_J_per_m2": "The energy to part the interface into two relaxed slabs, with the film still strained.", "shortest_distance_across_A": "The shortest distance between an atom of the substrate and one of the film.", "interface_dipole_eV": "How far joining raises the film's levels against the substrate's, from where a common vacuum level puts them.", "standard_errors": "Rough allowances for tied endings, a field in a slab, charge in r²SCAN's bands or a semimetal's gap on the k-mesh. They aren't statistical, and leave out the method's own error."}, "search": ["the learned potential PET-MAD, with D3's dispersion, relaxed 32 placings of 2 pairs of endings, and has a work of separation of 1.14 J/m² for this one", "TiO₂ ends, before relaxing and in one cell of its face, in O₂, Ti₂ at 1.0 Å, O₂ at 1.9 Å, O₂ at 2.3 Å", "PbTiO₃ ends, before relaxing and in one cell of its face, in TiO₂, PbO at 2.0 Å"], "other_endings": ["in the same DFT with PbTiO₃ ending in PbO, TiO₂ at 2.0 Å, which ranks 0.48 J/m² behind: valence offset +3.13 eV, conduction offset +2.25 eV, dipole −0.46 eV and work of separation 0.39 J/m², with a bare ionisation energy of 5.17 eV for PbTiO₃ and Pb–O nearest across (its joined cell's furthest atom, of O, moved 0.45 Å; less sure, for a field in a slab and charge in r²SCAN's own bands)"], "bonding": "shortest distance across 2.12 Å (Ti–O, the film's atom first); contacts within 1.17 times their covalent radii and 0.7 Å of both atoms' shortest: Ti–O 6.8 per nm² at 2.12–2.13 Å", "structure": {"cell_A": [[5.353, 0.0, 0.0], [0.0, 5.459, 0.0], [0.0, 0.0, 51.2]], "symbols": "O O Ti Ti O O O O Ti Ti O O O O Ti Ti O O O O Ti Ti O O O O Ti Ti O O O O Ti Ti O O O O Ti Ti O O O O Ti Ti O O Pb O Ti O O Pb O Ti O O Pb O Ti O O Pb O Ti O O Pb O Ti O O Pb O Ti O O Pb O Ti O O Pb O Ti O O Pb O Ti O O Pb O Ti O O", "substrate_atoms": 48, "positions_from_the_learned_potential_A": [[4.09, 4.95, 6.56], [5.28, 2.22, 6.56], [4.23, 1.0, 7.54], [5.14, 3.73, 7.54], [0.07, 0.15, 8.54], [3.95, 2.88, 8.54], [1.33, 3.52, 8.8], [2.68, 0.79, 8.8], [1.42, 5.18, 9.82], [2.59, 2.45, 9.83], [2.69, 4.19, 10.79], [1.33, 1.46, 10.79], [3.99, 2.12, 11.18], [0.02, 4.85, 11.17], [4.01, 3.83, 12.14], [5.35, 1.1, 12.14], [5.35, 2.83, 13.11], [4.01, 0.1, 13.11], [1.34, 0.79, 13.5], [2.68, 3.52, 13.5], [1.34, 2.52, 14.47], [2.68, 5.25, 14.47], [2.68, 1.52, 15.44], [1.34, 4.25, 15.44], [4.01, 4.94, 15.83], [5.35, 2.21, 15.83], [4.01, 1.21, 16.8], [5.35, 3.94, 16.8], [5.35, 0.21, 17.78], [4.01, 2.94, 17.78], [1.34, 3.62, 18.16], [2.68, 0.9, 18.16], [1.34, 5.35, 19.14], [2.68, 2.62, 19.14], [2.72, 4.34, 20.11], [1.29, 1.61, 20.11], [3.98, 2.24, 20.53], [0.03, 4.97, 20.52], [4.08, 4.01, 21.45], [5.29, 1.28, 21.45], [5.29, 2.91, 22.53], [4.07, 0.18, 22.53], [1.35, 0.91, 22.73], [2.66, 3.65, 22.73], [1.48, 2.78, 23.73], [2.53, 0.05, 23.73], [2.72, 1.64, 24.65], [1.29, 4.36, 24.65], [0.82, 2.03, 44.64], [0.6, 4.34, 44.64], [0.69, 4.51, 42.73], [2.02, 0.26, 42.68], [4.59, 0.23, 42.72], [0.7, 1.87, 40.64], [0.64, 4.35, 40.66], [0.66, 4.42, 38.65], [2.0, 0.33, 38.65], [4.67, 0.33, 38.65], [0.66, 1.69, 36.64], [0.66, 4.42, 36.64], [0.66, 4.42, 34.63], [2.0, 0.33, 34.63], [4.67, 0.33, 34.63], [0.66, 1.69, 32.61], [0.66, 4.42, 32.61], [0.63, 4.48, 30.6], [1.88, 0.42, 30.59], [4.52, 0.16, 30.71], [0.72, 1.85, 28.51], [0.48, 4.37, 28.6], [0.61, 4.53, 26.65], [1.86, 0.39, 26.84], [4.47, 0.07, 26.38], [3.5, 4.76, 44.64], [3.28, 1.61, 44.64], [3.37, 1.78, 42.73], [4.7, 2.99, 42.68], [1.92, 2.96, 42.72], [3.37, 4.6, 40.64], [3.31, 1.62, 40.66], [3.33, 1.69, 38.65], [4.67, 3.06, 38.65], [2.0, 3.06, 38.65], [3.33, 4.42, 36.64], [3.33, 1.69, 36.64], [3.33, 1.69, 34.63], [4.67, 3.06, 34.63], [2.0, 3.06, 34.63], [3.33, 4.42, 32.61], [3.33, 1.69, 32.61], [3.36, 1.75, 30.6], [4.82, 2.89, 30.71], [2.11, 3.14, 30.58], [3.28, 4.57, 28.51], [3.52, 1.64, 28.6], [3.39, 1.8, 26.65], [4.87, 2.8, 26.38], [2.13, 3.11, 26.84]], "relaxed_positions_A": [[4.09, 4.95, 6.56], [5.28, 2.22, 6.56], [4.23, 1.0, 7.54], [5.14, 3.73, 7.54], [0.07, 0.15, 8.54], [3.95, 2.88, 8.54], [1.33, 3.52, 8.8], [2.68, 0.79, 8.8], [1.42, 5.18, 9.82], [2.59, 2.45, 9.83], [2.69, 4.19, 10.79], [1.33, 1.46, 10.79], [3.99, 2.12, 11.18], [0.02, 4.85, 11.17], [4.01, 3.83, 12.14], [5.35, 1.1, 12.14], [5.35, 2.83, 13.11], [4.01, 0.1, 13.11], [1.34, 0.79, 13.5], [2.68, 3.52, 13.5], [1.34, 2.52, 14.47], [2.68, 5.25, 14.47], [2.68, 1.52, 15.44], [1.34, 4.25, 15.44], [4.01, 4.94, 15.83], [5.35, 2.21, 15.83], [4.01, 1.21, 16.8], [5.35, 3.94, 16.8], [5.35, 0.21, 17.78], [4.01, 2.94, 17.78], [1.34, 3.62, 18.16], [2.68, 0.9, 18.16], [1.34, 5.35, 19.14], [2.68, 2.62, 19.14], [2.7, 4.35, 20.1], [1.31, 1.62, 20.09], [4.0, 2.27, 20.5], [0.01, 5.0, 20.5], [4.06, 4.02, 21.47], [5.31, 1.29, 21.47], [5.29, 2.94, 22.51], [4.07, 0.21, 22.51], [1.37, 0.95, 22.73], [2.64, 3.68, 22.73], [1.46, 2.83, 23.76], [2.55, 0.1, 23.76], [2.75, 1.71, 24.59], [1.26, 4.44, 24.59], [0.82, 2.07, 44.59], [0.6, 4.38, 44.58], [0.7, 4.55, 42.67], [2.03, 0.3, 42.62], [4.6, 0.27, 42.67], [0.7, 1.91, 40.58], [0.64, 4.39, 40.6], [0.66, 4.46, 38.6], [2.0, 0.37, 38.6], [4.68, 0.37, 38.6], [0.66, 1.73, 36.58], [0.66, 4.46, 36.58], [0.66, 4.46, 34.57], [2.0, 0.37, 34.57], [4.68, 0.37, 34.57], [0.66, 1.73, 32.56], [0.66, 4.46, 32.56], [0.63, 4.51, 30.58], [1.88, 0.46, 30.49], [4.53, 0.2, 30.64], [0.74, 1.86, 28.47], [0.45, 4.41, 28.51], [0.59, 4.55, 26.6], [1.85, 0.43, 26.75], [4.44, 0.09, 26.23], [3.5, 4.8, 44.59], [3.28, 1.65, 44.58], [3.37, 1.82, 42.67], [4.7, 3.03, 42.62], [1.92, 3.0, 42.67], [3.38, 4.64, 40.58], [3.32, 1.66, 40.6], [3.34, 1.73, 38.6], [4.68, 3.1, 38.6], [2.0, 3.1, 38.6], [3.34, 4.46, 36.58], [3.34, 1.73, 36.58], [3.34, 1.73, 34.57], [4.68, 3.1, 34.57], [2.0, 3.1, 34.57], [3.34, 4.46, 32.56], [3.34, 1.73, 32.56], [3.37, 1.78, 30.58], [4.83, 2.93, 30.64], [2.12, 3.19, 30.49], [3.26, 4.59, 28.47], [3.55, 1.68, 28.52], [3.41, 1.82, 26.6], [4.91, 2.82, 26.24], [2.15, 3.16, 26.75]], "largest_force_eV_per_A": 0.021}, "notes_on_the_results": {"warnings": ["In the slab of PbTiO₃, the elements' potentials have shifted from the bulk's by amounts that differ by 0.31 eV, and their mean places its edges.", "In r²SCAN's narrower gaps the two crystals' bands overlap, so charge that passes between them may make the offsets too small."]}, "run_times": ["structure search with the learned potential PET-MAD and D3 (98 atoms): 271 s on 16 vCPUs (AMD EPYC).", "r²SCAN+rVV10 potentials and edges of a bulk crystal in our DFT code, 2 runs (5 to 6 atoms): 7 s each on 16 vCPUs (AMD EPYC, Intel Xeon).", "HSE06 band edges of a bulk crystal in our DFT code, 2 runs (5 to 6 atoms): 5 to 8 s each on 16 vCPUs (AMD EPYC).", "r²SCAN+rVV10 relaxation of a slab in our DFT code, 5 runs (48 to 98 atoms): 30 to 359 s each on 16 vCPUs (AMD EPYC).", "r²SCAN+rVV10 single point of a slab in our DFT code, 5 runs (48 to 98 atoms): 27 to 116 s each on 16 vCPUs (AMD EPYC, Intel Xeon)."]}